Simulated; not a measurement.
{"material": "Fm-3m YSe(100) on P2₁/c SrBiO₃(10-1)", "family": "metals on semiconductors and insulators", "design": {"substrate": "SrBiO3", "film": "YSe", "fit": 1}, "method": "One abrupt interface between two stoichiometric slabs in vacuum, at 0 K, with the film strained to the substrate. Indices are on the axes of each space group's standard setting. Each crystal was relaxed beforehand in r²SCAN+rVV10 in VASP. The learned potential PET-MAD ranked its faces and endings, and with D3 chose the arrangement, and but for magnetic metals and some other magnets set the film's thinning and inner displacements and each slab's far face, which DFT holds as they are. r²SCAN+rVV10 in our DFT code (PAW, 480 eV, dipole correction) relaxed up to 6 Å on each side of the interface, and the same atoms of each slab alone, for up to three pairs of endings. The values are those of the pair with the highest work of separation less the cost of its two cuts, which is the potential's less what the bare slabs gain in DFT. Band edges are those of the unstrained bulk crystals in HSE06, plus any spin–orbit shift from r²SCAN in VASP, lined up by the atoms' potentials in each slab's middle, and followed to the interface along any field there.", "check_against_measurements": {"summary": "The barriers were compared with published measurements on 249 pairs, whatever face was measured and with a pair's two barriers related by its measured gap, and were 0.45 eV off for electrons and 0.53 for holes (root mean square), with the largest misses on wide gaps. Their differences between two substrates under one metal beat predicting none, though for electrons only narrowly without the gaps of over 5 eV, but those between two metals on one substrate didn't: they were 0.44 eV off against 0.38, though 70% of those measured at 0.2 eV or more had the right sign. The works were compared with those of 62 pairs, mostly from liquid drops on ceramics or glass and then raised by 28% (the median by which the solid metals' calculated surface energies exceed their liquids' measured surface tensions), and were 0.76 J/m² too high on average, most of all on nitrides, SiC and diamond, and their differences were worse than predicting none (1.04 against 0.54 J/m²). The dipole is unchecked. Where two metals' barriers were calculated to differ by 0.65 eV or more, the measured difference was typically a third of that, so a ranking of metals is the calculation's, and may not hold in real contacts. The 25 electron barriers that were calculated at 0.6 eV or less, with 1.5 eV or more for holes, were 0.5 eV too low on average. About a fifth of the library was added after this comparison: most of its magnets, ordered alloys and semimetals, every crystal of over 24 atoms, and those with Pr, Nd or a noble gas. Eleven electron barriers with those metals, seven of them Cr's, were then 0.77 eV off, or 0.43 without Cr on BN, which was 2.2 eV too low. Three more were stopped unfinished.", "properties": {"electron barrier": {"bar": "missed, with an error in a change of substrate of 0.63 eV, against a bar of 0.40 and 1.31 for predicting no change", "least_change_taken_as_resolved": "0.65 eV"}, "hole barrier": {"bar": "missed, with an error in a change of substrate of 0.80 eV, against a bar of 0.40 and 1.71 for predicting no change", "least_change_taken_as_resolved": "0.8 eV"}}, "failed": {"a barrier's change between two metals on one substrate": "an error of 0.44 eV, against a bar of 0.40 and 0.38 for predicting no change", "work of separation": "an error in a change of 1.04 J/m², against a bar of 0.45 and 0.54 for predicting no change"}}, "known_limit": "Against measurements of liquid metals on crystals with a gap, this method's works of separation did worse than predicting no change. They are those of ideal, clean faces, and can be many times the measured ones, above all on diamond, SiC and nitrides.", "warnings": ["Spin–orbit coupling may close or invert SrBiO₃'s gap, which these edges don't allow for, so they may be out by a few tenths of an eV.", "Nothing tests how far the two crystals would react in time, or whether this interface could be grown. Other faces, endings or oxygen contents can give very different values."], "caution": "Some of these results are doubtful; see the notes after them.", "substrate": {"formula": "SrBiO3", "space_group": "P2_1/c", "lattice_lengths_A": [5.937, 6.121, 10.35], "face": "(10-1)", "cells_in_the_ending": 1, "outer_planes_before_relaxing": "O₂, O at 0.6 Å, Sr₂Bi₂ at 1.3 Å, O at 1.9 Å", "on_the_relaxed_bare_face": "each element's outermost atom lies at a depth of 0.0 Å for O, 0.6 Å for Sr and 0.7 Å for Bi", "hse06_gap_eV": 1.09, "r2scan_rvv10_gap_without_spin_orbit_coupling_eV": 0.68, "spin_orbit_coupling_included": true, "bare_ionisation_energy_eV": 4.86, "bare_electron_affinity_eV": 3.77}, "film": {"formula": "YSe", "space_group": "Fm-3m", "lattice_lengths_A": [5.742, 5.742, 5.742], "face": "(100)", "cells_in_the_ending": 1, "outer_planes_before_relaxing": "YSe, YSe at 2.9 Å", "on_the_relaxed_bare_face": "each element's outermost atom lies at a depth of 0.0 Å for Se and 0.4 Å for Y", "note": "The lattice lengths are the unstrained crystal's, and the bare levels the strained film's.", "bare_work_function_eV": 2.69}, "fit": "6 cells of YSe(100) on 2 of SrBiO₃(10-1), with [011] along [101], in 103.8 Å² and 220 atoms; the film is strained by +4.4% and +0.5% in the plane and −0.5% along its normal", "values": {"electron_barrier_eV": -0.36, "hole_barrier_eV": 1.45, "work_of_separation_J_per_m2": 3.34, "shortest_distance_across_A": 1.99, "interface_dipole_eV": -0.73}, "standard_errors": {"electron_barrier_eV": 0.36, "hole_barrier_eV": 0.36, "interface_dipole_eV": 0.36}, "definitions": {"electron_barrier_eV": "The substrate's conduction edge less the Fermi level.", "hole_barrier_eV": "The Fermi level less the substrate's valence edge.", "work_of_separation_J_per_m2": "The energy to part the interface into two relaxed slabs, with the film still strained.", "shortest_distance_across_A": "The shortest distance between an atom of the substrate and one of the film.", "interface_dipole_eV": "How far joining raises the film's levels against the substrate's, from where a common vacuum level puts them.", "standard_errors": "Rough allowances for tied endings, a field in a slab, charge in r²SCAN's bands or a semimetal's gap on the k-mesh. They aren't statistical, and leave out the method's own error."}, "search": ["the learned potential PET-MAD, with D3's dispersion, relaxed 32 placings of 2 pairs of endings, and has a work of separation of 3.37 J/m² for this one", "SrBiO₃ ends, before relaxing and in one cell of its face, in O₂, O at 0.6 Å, Sr₂Bi₂ at 1.3 Å, O at 1.9 Å", "YSe ends, before relaxing and in one cell of its face, in YSe, YSe at 2.9 Å"], "other_endings": ["in the same DFT with SrBiO₃ ending in O, O at 0.6 Å, O at 1.2 Å, Sr₂Bi₂ at 1.9 Å (the cut goes through a plane of O₂, and leaves it partly filled, with O), which ranks 0.24 J/m² behind: electron barrier 0.39 eV, hole barrier 0.70 eV, dipole −1.79 eV and work of separation 3.10 J/m², with a bare ionisation energy of 5.18 eV for SrBiO₃ and Y–O nearest across (its joined cell's furthest atom, of O, moved 2.84 Å; less sure, for a rearranged joined cell and the start of a reaction or of mixing)"], "bonding": "shortest distance across 1.99 Å (Y–O, the film's atom first); contacts within 1.17 times their covalent radii and 0.7 Å of both atoms' shortest: Y–O 10.6 per nm² at 1.99–2.44 Å", "structure": {"cell_A": [[0.0, 8.479, 0.0], [-12.241, 0.0, 0.0], [0.0, 0.0, 51.2]], "symbols": "O O O Sr Bi Bi Sr O O O O O O Sr Bi Bi Sr O O O O O O Sr Bi Bi Sr O O O O O O Sr Bi Bi Sr O O O O O O Sr Bi Bi Sr O O O O O O Sr Bi Bi Sr O O O O O O Sr Bi Bi Sr O O O O O O Sr Bi Bi Sr O O O O O O Sr Bi Bi Sr O O O O O O Sr Bi Bi Sr O O O O O O Sr Bi Bi Sr O O O O O O Sr Bi Bi Sr O O O O O O Sr Bi Bi Sr O O O O O O Sr Bi Bi Sr O O O O O O Sr Bi Bi Sr O O O O O O Sr Bi Bi Sr O O O Y Se Y Se Y Se Y Se Y Se Y Se Y Se Y Se Y Se Y Se Y Se Y Se Y Se Y Se Y Se Y Se Y Se Y Se Y Se Y Se Y Se Y Se Y Se Y Se Y Se Y Se Y Se Y Se Y Se Y Se", "substrate_atoms": 160, "positions_from_the_learned_potential_A": [[-5.42, 8.38, 6.87], [-5.23, 4.29, 7.04], [-2.99, 2.19, 7.21], [-0.38, 6.35, 7.73], [-3.37, 4.16, 7.87], [-3.51, 0.01, 7.59], [-6.49, 2.08, 7.43], [-2.97, 6.23, 7.94], [-1.41, 3.96, 8.8], [-1.21, 0.44, 9.08], [-4.08, 3.9, 9.77], [-4.21, 0.31, 9.61], [-5.86, 6.44, 10.08], [-2.71, 2.02, 10.63], [-6.11, 8.47, 10.67], [-6.13, 4.21, 10.69], [-3.34, 6.35, 10.72], [-0.18, 2.01, 11.3], [-1.76, 7.99, 11.79], [-1.89, 4.68, 11.93], [-4.95, 8.04, 12.4], [-4.82, 4.73, 12.54], [-3.32, 2.22, 13.03], [-0.31, 6.37, 13.57], [-3.06, 4.24, 13.65], [-3.06, 8.48, 13.65], [-5.81, 2.11, 13.73], [-2.8, 6.26, 14.27], [-1.3, 3.75, 14.76], [-1.17, 0.44, 14.9], [-4.23, 3.8, 15.37], [-4.36, 0.49, 15.51], [-5.87, 6.46, 16.0], [-2.75, 2.13, 16.54], [-6.12, 8.48, 16.62], [-6.12, 4.24, 16.62], [-3.37, 6.35, 16.7], [-0.26, 2.02, 17.24], [-1.76, 7.99, 17.73], [-1.89, 4.68, 17.87], [-4.95, 8.04, 18.34], [-4.82, 4.73, 18.48], [-3.32, 2.22, 18.97], [-0.31, 6.37, 19.51], [-3.06, 4.24, 19.59], [-3.06, 8.48, 19.59], [-5.81, 2.11, 19.66], [-2.8, 6.26, 20.2], [-1.3, 3.75, 20.69], [-1.17, 0.44, 20.84], [-4.23, 3.8, 21.31], [-4.36, 0.49, 21.45], [-5.87, 6.46, 21.94], [-2.75, 2.13, 22.48], [-6.12, 8.48, 22.56], [-6.12, 4.24, 22.56], [-3.37, 6.35, 22.63], [-0.26, 2.02, 23.17], [-1.76, 7.99, 23.66], [-1.89, 4.68, 23.81], [-4.95, 8.04, 24.27], [-4.79, 4.65, 24.65], [-3.43, 2.02, 24.81], [-0.33, 6.43, 25.4], [-2.96, 4.19, 25.6], [-3.15, 0.03, 25.5], [-5.79, 2.26, 25.61], [-2.52, 6.19, 26.48], [-11.62, 3.46, 27.7], [-1.4, 0.89, 27.07], [-4.38, 3.74, 27.69], [-4.6, 0.74, 27.26], [-5.58, 6.44, 27.82], [-3.05, 1.96, 28.75], [-5.9, 8.36, 28.64], [-6.08, 4.4, 28.6], [-3.14, 6.0, 28.72], [-11.66, 2.94, 30.88], [-3.22, 8.13, 30.1], [-3.15, 3.95, 30.26], [-11.54, 8.38, 6.87], [-11.35, 4.29, 7.04], [-9.11, 2.19, 7.21], [-6.5, 6.35, 7.73], [-9.49, 4.16, 7.87], [-9.63, 0.01, 7.59], [-0.37, 2.08, 7.43], [-9.09, 6.23, 7.94], [-7.53, 3.96, 8.8], [-7.33, 0.44, 9.08], [-10.2, 3.9, 9.77], [-10.33, 0.31, 9.61], [-11.98, 6.44, 10.08], [-8.83, 2.02, 10.63], [-12.23, 8.47, 10.67], [-0.01, 4.21, 10.69], [-9.46, 6.35, 10.72], [-6.3, 2.01, 11.3], [-7.88, 7.99, 11.79], [-8.01, 4.68, 11.93], [-11.07, 8.04, 12.4], [-10.94, 4.73, 12.54], [-9.44, 2.22, 13.03], [-6.43, 6.37, 13.57], [-9.18, 4.24, 13.65], [-9.18, 8.48, 13.65], [-11.93, 2.11, 13.73], [-8.93, 6.26, 14.27], [-7.43, 3.75, 14.76], [-7.29, 0.44, 14.9], [-10.35, 3.8, 15.37], [-10.49, 0.49, 15.51], [-11.99, 6.46, 16.0], [-8.87, 2.13, 16.54], [0.0, 8.48, 16.62], [0.0, 4.24, 16.62], [-9.49, 6.35, 16.7], [-6.38, 2.02, 17.24], [-7.88, 7.99, 17.73], [-8.01, 4.68, 17.87], [-11.07, 8.04, 18.34], [-10.94, 4.73, 18.48], [-9.44, 2.22, 18.97], [-6.43, 6.37, 19.51], [-9.18, 4.24, 19.59], [-9.18, 8.48, 19.59], [-11.93, 2.11, 19.66], [-8.93, 6.26, 20.2], [-7.43, 3.75, 20.69], [-7.29, 0.44, 20.84], [-10.35, 3.8, 21.31], [-10.49, 0.49, 21.45], [-11.99, 6.46, 21.94], [-8.87, 2.13, 22.48], [0.0, 8.48, 22.56], [0.0, 4.24, 22.56], [-9.49, 6.35, 22.63], [-6.38, 2.02, 23.17], [-7.88, 7.99, 23.66], [-8.01, 4.68, 23.81], [-11.07, 8.04, 24.27], [-11.08, 4.78, 24.49], [-9.6, 2.2, 24.78], [-6.43, 6.32, 25.37], [-9.26, 4.35, 25.53], [-9.21, 0.12, 25.36], [-11.98, 2.23, 25.55], [-8.83, 6.43, 26.11], [-7.23, 3.75, 27.06], [-7.59, 0.47, 27.6], [-9.67, 4.91, 29.43], [-10.68, 0.67, 27.26], [-11.9, 6.65, 27.95], [-9.17, 2.47, 28.32], [-0.04, 0.19, 28.43], [-11.79, 4.76, 29.23], [-9.23, 7.17, 28.38], [-7.68, 2.83, 30.31], [-9.76, 0.6, 30.09], [-7.66, 7.06, 30.35], [-11.71, 3.88, 43.97], [-9.67, 6.0, 44.33], [-9.67, 5.99, 41.38], [-11.71, 3.87, 41.26], [-11.71, 3.88, 38.47], [-9.67, 6.0, 38.47], [-9.67, 6.04, 35.56], [-11.74, 3.87, 35.6], [-11.75, 4.01, 32.69], [-10.05, 6.29, 32.76], [-7.63, 3.88, 43.97], [-5.59, 6.0, 44.33], [-5.59, 5.99, 41.38], [-7.63, 3.87, 41.26], [-7.63, 3.88, 38.47], [-5.59, 6.0, 38.47], [-5.6, 5.96, 35.48], [-7.63, 3.89, 35.6], [-8.16, 5.03, 30.98], [-5.51, 5.9, 32.66], [-3.55, 3.88, 43.97], [-1.51, 6.0, 44.33], [-1.51, 5.99, 41.38], [-3.55, 3.87, 41.26], [-3.55, 3.88, 38.47], [-1.51, 6.0, 38.47], [-1.55, 6.02, 35.63], [-3.57, 3.84, 35.56], [-3.56, 3.85, 32.2], [-1.58, 5.94, 32.77], [-11.71, 8.11, 43.97], [-9.67, 1.76, 44.33], [-9.67, 1.75, 41.38], [-11.71, 8.11, 41.26], [-11.71, 8.12, 38.47], [-9.67, 1.76, 38.47], [-9.67, 1.68, 35.71], [-11.74, 8.11, 35.59], [-11.3, 0.92, 31.42], [-9.46, 2.19, 33.04], [-7.63, 8.11, 43.97], [-5.59, 1.76, 44.33], [-5.59, 1.75, 41.38], [-7.63, 8.11, 41.26], [-7.63, 8.12, 38.47], [-5.59, 1.76, 38.47], [-5.62, 1.74, 35.52], [-7.62, 8.09, 35.55], [-7.84, 0.8, 31.07], [-5.41, 1.59, 32.68], [-3.55, 8.11, 43.97], [-1.51, 1.76, 44.33], [-1.51, 1.75, 41.38], [-3.55, 8.11, 41.26], [-3.55, 8.12, 38.47], [-1.51, 1.76, 38.47], [-1.54, 1.7, 35.67], [-3.58, 8.09, 35.55], [-3.49, 8.02, 32.09], [-1.56, 1.71, 32.86]], "relaxed_positions_A": [[-5.42, 8.38, 6.87], [-5.23, 4.29, 7.04], [-2.99, 2.19, 7.21], [-0.38, 6.35, 7.73], [-3.37, 4.16, 7.87], [-3.51, 0.01, 7.59], [-6.49, 2.08, 7.43], [-2.97, 6.23, 7.94], [-1.41, 3.96, 8.8], [-1.21, 0.44, 9.08], [-4.08, 3.9, 9.77], [-4.21, 0.31, 9.61], [-5.86, 6.44, 10.08], [-2.71, 2.02, 10.63], [-6.11, 8.47, 10.67], [-6.13, 4.21, 10.69], [-3.34, 6.35, 10.72], [-0.18, 2.01, 11.3], [-1.76, 7.99, 11.79], [-1.89, 4.68, 11.93], [-4.95, 8.04, 12.4], [-4.82, 4.73, 12.54], [-3.32, 2.22, 13.03], [-0.31, 6.37, 13.57], [-3.06, 4.24, 13.65], [-3.06, 8.48, 13.65], [-5.81, 2.11, 13.73], [-2.8, 6.26, 14.27], [-1.3, 3.75, 14.76], [-1.17, 0.44, 14.9], [-4.23, 3.8, 15.37], [-4.36, 0.49, 15.51], [-5.87, 6.46, 16.0], [-2.75, 2.13, 16.54], [-6.12, 8.48, 16.62], [-6.12, 4.24, 16.62], [-3.37, 6.35, 16.7], [-0.26, 2.02, 17.24], [-1.76, 7.99, 17.73], [-1.89, 4.68, 17.87], [-4.95, 8.04, 18.34], [-4.82, 4.73, 18.48], [-3.32, 2.22, 18.97], [-0.31, 6.37, 19.51], [-3.06, 4.24, 19.59], [-3.06, 8.48, 19.59], [-5.81, 2.11, 19.66], [-2.8, 6.26, 20.2], [-1.3, 3.75, 20.69], [-1.17, 0.44, 20.84], [-4.23, 3.8, 21.31], [-4.36, 0.49, 21.45], [-5.87, 6.46, 21.94], [-2.75, 2.13, 22.48], [-6.12, 8.48, 22.56], [-6.12, 4.24, 22.56], [-3.37, 6.35, 22.63], [-0.26, 2.02, 23.17], [-1.76, 7.99, 23.66], [-1.89, 4.68, 23.81], [-4.95, 8.04, 24.27], [-4.78, 4.65, 24.65], [-3.41, 2.0, 24.83], [-0.31, 6.44, 25.44], [-2.97, 4.18, 25.61], [-3.16, 0.02, 25.52], [-5.8, 2.25, 25.63], [-2.51, 6.16, 26.48], [-11.54, 3.47, 27.64], [-1.41, 0.88, 27.09], [-4.4, 3.66, 27.62], [-4.6, 0.68, 27.24], [-5.55, 6.4, 27.82], [-3.08, 1.92, 28.76], [-5.91, 8.3, 28.65], [-6.06, 4.34, 28.6], [-3.12, 6.0, 28.74], [-11.65, 2.91, 30.84], [-3.29, 8.13, 30.08], [-3.23, 3.94, 30.22], [-11.54, 8.38, 6.87], [-11.35, 4.29, 7.04], [-9.11, 2.19, 7.21], [-6.5, 6.35, 7.73], [-9.49, 4.16, 7.87], [-9.63, 0.01, 7.59], [-0.37, 2.08, 7.43], [-9.09, 6.23, 7.94], [-7.53, 3.96, 8.8], [-7.33, 0.44, 9.08], [-10.2, 3.9, 9.77], [-10.33, 0.31, 9.61], [-11.98, 6.44, 10.08], [-8.83, 2.02, 10.63], [-12.23, 8.47, 10.67], [-0.01, 4.21, 10.69], [-9.46, 6.35, 10.72], [-6.3, 2.01, 11.3], [-7.88, 7.99, 11.79], [-8.01, 4.68, 11.93], [-11.07, 8.04, 12.4], [-10.94, 4.73, 12.54], [-9.44, 2.22, 13.03], [-6.43, 6.37, 13.57], [-9.18, 4.24, 13.65], [-9.18, 8.48, 13.65], [-11.93, 2.11, 13.73], [-8.93, 6.26, 14.27], [-7.43, 3.75, 14.76], [-7.29, 0.44, 14.9], [-10.35, 3.8, 15.37], [-10.49, 0.49, 15.51], [-11.99, 6.46, 16.0], [-8.87, 2.13, 16.54], [0.0, 8.48, 16.62], [0.0, 4.24, 16.62], [-9.49, 6.35, 16.7], [-6.38, 2.02, 17.24], [-7.88, 7.99, 17.73], [-8.01, 4.68, 17.87], [-11.07, 8.04, 18.34], [-10.94, 4.73, 18.48], [-9.44, 2.22, 18.97], [-6.43, 6.37, 19.51], [-9.18, 4.24, 19.59], [-9.18, 8.48, 19.59], [-11.93, 2.11, 19.66], [-8.93, 6.26, 20.2], [-7.43, 3.75, 20.69], [-7.29, 0.44, 20.84], [-10.35, 3.8, 21.31], [-10.49, 0.49, 21.45], [-11.99, 6.46, 21.94], [-8.87, 2.13, 22.48], [0.0, 8.48, 22.56], [0.0, 4.24, 22.56], [-9.49, 6.35, 22.63], [-6.38, 2.02, 23.17], [-7.88, 7.99, 23.66], [-8.01, 4.68, 23.81], [-11.07, 8.04, 24.27], [-11.07, 4.79, 24.46], [-9.62, 2.19, 24.77], [-6.44, 6.33, 25.4], [-9.27, 4.34, 25.52], [-9.21, 0.11, 25.36], [-12.0, 2.2, 25.55], [-8.86, 6.43, 26.08], [-7.24, 3.76, 27.05], [-7.59, 0.42, 27.58], [-9.68, 4.89, 29.44], [-10.69, 0.65, 27.22], [-11.92, 6.67, 27.98], [-9.18, 2.45, 28.3], [-0.03, 0.2, 28.45], [-11.77, 4.68, 29.22], [-9.27, 7.15, 28.37], [-7.63, 2.79, 30.2], [-9.79, 0.59, 30.09], [-7.67, 7.03, 30.26], [-11.73, 3.9, 43.9], [-9.69, 6.02, 44.26], [-9.69, 6.02, 41.31], [-11.73, 3.9, 41.19], [-11.73, 3.9, 38.4], [-9.69, 6.02, 38.4], [-9.69, 6.07, 35.49], [-11.74, 3.91, 35.53], [-11.75, 4.02, 32.65], [-10.07, 6.33, 32.67], [-7.65, 3.9, 43.9], [-5.61, 6.02, 44.26], [-5.61, 6.02, 41.31], [-7.65, 3.9, 41.19], [-7.65, 3.9, 38.4], [-5.61, 6.02, 38.4], [-5.62, 6.0, 35.41], [-7.64, 3.92, 35.55], [-8.14, 5.05, 30.98], [-5.53, 5.93, 32.58], [-3.57, 3.9, 43.9], [-1.53, 6.02, 44.26], [-1.53, 6.02, 41.31], [-3.57, 3.9, 41.19], [-3.57, 3.9, 38.4], [-1.53, 6.02, 38.4], [-1.54, 6.05, 35.54], [-3.58, 3.88, 35.48], [-3.58, 3.86, 32.18], [-1.58, 5.96, 32.66], [-11.73, 8.14, 43.9], [-9.69, 1.78, 44.26], [-9.69, 1.78, 41.31], [-11.73, 8.14, 41.19], [-11.73, 8.14, 38.4], [-9.69, 1.78, 38.4], [-9.69, 1.73, 35.62], [-11.74, 8.15, 35.51], [-11.27, 0.89, 31.48], [-9.4, 2.28, 32.96], [-7.65, 8.14, 43.9], [-5.61, 1.78, 44.26], [-5.61, 1.78, 41.31], [-7.65, 8.14, 41.19], [-7.65, 8.14, 38.4], [-5.61, 1.78, 38.4], [-5.62, 1.75, 35.45], [-7.64, 8.13, 35.49], [-7.84, 0.81, 31.03], [-5.43, 1.63, 32.62], [-3.57, 8.14, 43.9], [-1.53, 1.78, 44.26], [-1.53, 1.78, 41.31], [-3.57, 8.14, 41.19], [-3.57, 8.14, 38.4], [-1.53, 1.78, 38.4], [-1.54, 1.73, 35.57], [-3.59, 8.11, 35.47], [-3.52, 8.04, 32.09], [-1.59, 1.73, 32.76]], "largest_force_eV_per_A": 0.028}, "notes_on_the_results": {"warnings": ["The Fermi level has reached r²SCAN's own conduction band, whose carriers hold it back, so the barriers are less sure. The edges are read just behind the relaxed atoms.", "A negative barrier's size isn't reliable, since the edges were corrected after the charge had settled, and the k-mesh misses the band's extremum. It means that there is little or no barrier, and that the other is about the gap.", "The joined cell has rearranged, moving an atom of O in SrBiO₃ by 2.5 Å and an atom of Y in YSe by 2.1 Å, and another search could end elsewhere.", "The crystals have begun to react or mix, and the values include that. These atoms have lost at least half of their shortest bonds to their own crystal, and are bonded to the other: 4 O of SrBiO₃ (from Bi to Y) and 1 Y of YSe (from Se to O)."]}, "run_times": ["structure search with the learned potential PET-MAD and D3 (220 atoms): 830 s on 16 vCPUs (AMD EPYC).", "r²SCAN+rVV10 potentials and edges of a bulk crystal in our DFT code (20 atoms): 9 s on 16 vCPUs (AMD EPYC).", "HSE06 band edges of a bulk crystal in our DFT code (20 atoms): 9 s on 60 vCPUs (AMD EPYC).", "r²SCAN+rVV10 relaxation of a slab in our DFT code, 5 runs (60 to 220 atoms): 43 to 1,487 s each on 16 vCPUs (Intel Xeon).", "r²SCAN+rVV10 single point of a slab in our DFT code, 3 runs (160 to 220 atoms): 340 to 747 s each on 60 vCPUs (AMD EPYC, Intel Xeon).", "r²SCAN+rVV10 single point of a slab in our DFT code, 2 runs (60 to 160 atoms): 46 to 1,005 s each on 16 vCPUs (Intel Xeon)."]}